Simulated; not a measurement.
{"material": "amorphous Si₆₆Al₃₄ oxynitride with 7% N", "family": "silicate, aluminate and oxynitride glasses", "design": {"Al": 34, "Mg": 0, "Sr": 0, "La": 0, "Y": 0, "Sc": 0, "Ta": 0, "Ti": 0, "nitrogen": 7}, "nominal_atomic_percent": {"Si": 23.84, "Al": 12.28, "O": 59.4, "N": 4.47}, "method": "One small cell of this glass, which a learned potential quenched from the melt. r²SCAN in the DFT code relaxed the atoms without spin, in a cell whose volume the potential had set, and HSE06 was run on the result. A gap lies between a cell's highest filled and lowest empty levels at Γ, so tail and defect states count. The formation energy is from the elements' crystals and O₂ and N₂ molecules, with no correction. The quench is many orders of magnitude faster than any real melt's, and the glass has no hydrogen or pores, so a deposited film may be denser or lighter. This composition may crystallise, unmix or lose nitrogen when it is really melted.", "check_against_measurements": "None of these values has been checked against measurements.", "atoms_in_the_cell": {"Al": 10, "N": 4, "O": 47, "Si": 19}, "shows_crystalline_order": false, "formation_energy_ev_per_atom": -2.771, "r2scan_gap_ev": 3.941, "hse06_gap_ev": 4.966, "relaxation": {"converged": true, "steps": 9, "energy_change_ev": -0.127, "largest_force_left_ev_per_angstrom": 0.014}, "structure_from_the_learned_potential": {"cubic_cell_side_angstrom": 10.303, "positions_angstrom": {"Al": [[0.573, 10.059, 2.43], [8.017, 0.643, 1.199], [6.634, 8.186, 10.191], [6.739, 5.379, 4.73], [7.172, 9.442, 6.866], [5.584, 0.12, 4.683], [2.08, 7.765, 3.534], [2.245, 4.375, 4.134], [4.47, 4.978, 6.841], [8.127, 5.943, 1.825]], "N": [[2.387, 6.085, 0.322], [9.683, 3.536, 7.282], [7.623, 1.942, 10.267], [8.955, 8.672, 6.719]], "O": [[9.281, 2.073, 5.026], [1.355, 9.508, 7.544], [9.339, 9.774, 1.296], [0.837, 1.429, 2.057], [7.331, 0.219, 5.234], [7.425, 4.199, 8.609], [5.638, 8.967, 5.834], [2.222, 9.708, 3.247], [1.178, 1.641, 6.447], [6.737, 9.949, 0.243], [6.738, 0.404, 7.977], [5.043, 1.591, 9.701], [9.736, 9.933, 4.259], [1.542, 6.806, 8.092], [0.822, 7.852, 4.867], [3.371, 8.044, 1.927], [5.095, 7.422, 0.12], [3.546, 7.672, 4.531], [1.501, 4.148, 8.804], [2.742, 3.117, 3.051], [9.95, 6.277, 1.357], [9.78, 8.152, 9.538], [7.962, 7.571, 0.98], [0.684, 8.318, 1.92], [9.561, 3.7, 9.978], [5.395, 3.525, 6.769], [2.721, 2.503, 0.463], [7.297, 8.111, 8.505], [7.955, 1.09, 2.871], [5.323, 6.323, 5.938], [0.444, 1.604, 8.865], [7.524, 6.138, 3.41], [5.875, 3.956, 4.203], [3.701, 5.409, 8.288], [2.847, 8.501, 9.576], [3.551, 4.241, 5.357], [9.096, 6.134, 8.006], [7.801, 5.073, 6.028], [3.615, 8.123, 7.115], [4.776, 1.596, 5.017], [4.973, 9.882, 3.163], [0.831, 3.93, 4.996], [7.513, 4.607, 0.942], [2.879, 0.927, 8.641], [0.927, 4.057, 1.557], [1.852, 5.941, 3.08], [3.535, 0.148, 0.962]], "Si": [[6.506, 0.967, 9.454], [4.479, 7.761, 5.8], [1.469, 0.837, 7.851], [8.439, 4.733, 7.432], [8.899, 7.709, 8.208], [3.527, 1.295, 10.096], [0.169, 3.227, 8.762], [7.933, 3.602, 10.066], [1.806, 2.694, 1.815], [10.022, 8.776, 5.445], [0.122, 2.836, 5.91], [3.494, 7.463, 0.377], [3.621, 9.651, 2.356], [1.209, 5.635, 1.543], [4.942, 3.166, 5.242], [2.247, 5.556, 8.945], [2.31, 8.247, 8.062], [9.637, 8.101, 0.889], [8.532, 0.864, 4.327]]}}, "structure_relaxed_by_dft": {"cubic_cell_side_angstrom": 10.303, "positions_angstrom": {"Al": [[0.575, 10.06, 2.384], [8.025, 0.655, 1.191], [6.639, 8.194, 10.195], [6.805, 5.322, 4.681], [7.144, 9.463, 6.87], [5.55, 0.142, 4.687], [2.074, 7.756, 3.528], [2.257, 4.341, 4.144], [4.481, 4.976, 6.85], [8.134, 5.936, 1.818]], "N": [[2.399, 6.087, 0.326], [9.692, 3.52, 7.288], [7.632, 1.95, 10.257], [8.924, 8.653, 6.691]], "O": [[9.287, 2.051, 5.032], [1.362, 9.52, 7.607], [9.351, 9.777, 1.27], [0.828, 1.43, 2.039], [7.3, 0.258, 5.24], [7.435, 4.204, 8.616], [5.622, 8.974, 5.824], [2.203, 9.704, 3.244], [1.193, 1.639, 6.469], [6.73, 9.953, 0.247], [6.717, 0.416, 7.981], [5.049, 1.612, 9.729], [9.671, 9.901, 4.24], [1.553, 6.822, 8.105], [0.792, 7.835, 4.855], [3.384, 8.052, 1.922], [5.113, 7.407, 0.118], [3.531, 7.68, 4.541], [1.509, 4.158, 8.799], [2.741, 3.082, 3.059], [9.958, 6.274, 1.31], [9.773, 8.158, 9.516], [7.971, 7.573, 0.973], [0.675, 8.309, 1.922], [9.567, 3.715, 9.973], [5.396, 3.522, 6.77], [2.713, 2.519, 0.465], [7.29, 8.12, 8.499], [7.938, 1.1, 2.87], [5.31, 6.334, 5.959], [0.474, 1.612, 8.904], [7.589, 6.168, 3.417], [5.907, 3.922, 4.198], [3.72, 5.441, 8.298], [2.883, 8.488, 9.591], [3.57, 4.257, 5.351], [9.078, 6.13, 8.001], [7.815, 5.042, 6.02], [3.604, 8.139, 7.115], [4.741, 1.606, 5.027], [4.96, 9.888, 3.16], [0.826, 3.911, 4.989], [7.513, 4.602, 0.953], [2.909, 0.932, 8.64], [0.924, 4.054, 1.572], [1.848, 5.941, 3.074], [3.508, 0.167, 0.975]], "Si": [[6.503, 0.976, 9.465], [4.474, 7.752, 5.808], [1.485, 0.85, 7.877], [8.441, 4.712, 7.426], [8.881, 7.7, 8.2], [3.528, 1.309, 10.101], [0.179, 3.226, 8.771], [7.94, 3.613, 10.069], [1.807, 2.697, 1.816], [9.943, 8.731, 5.385], [0.129, 2.826, 5.914], [3.519, 7.449, 0.388], [3.606, 9.661, 2.361], [1.215, 5.628, 1.535], [4.951, 3.17, 5.252], [2.261, 5.565, 8.945], [2.326, 8.259, 8.087], [9.639, 8.087, 0.876], [8.507, 0.869, 4.325]]}}, "run_times": ["a learned potential's quench at 7 K/ps in LAMMPS, 4 melts to a run, 4 runs (399 to 401 atoms): 3,294 to 3,884 s each on 4 vCPUs (AMD EPYC).", "a learned potential's quench of 6 small cells in LAMMPS (80 atoms): 211 s on 4 vCPUs (AMD EPYC).", "r²SCAN relaxation, 6 runs (78 to 80 atoms): 16 to 44 s each on 16 vCPUs (AMD EPYC, Intel Xeon).", "r²SCAN single point, 6 runs (78 to 80 atoms): 7 to 13 s each on 16 vCPUs (AMD EPYC, Intel Xeon).", "HSE06 single point, 6 runs (78 to 80 atoms): 12 to 37 s each on 16 vCPUs (AMD EPYC, Intel Xeon)."]}